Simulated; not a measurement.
{"formula": "Y(SeO3)2", "space_group": "P2_1/c", "property": "Bader charges", "method": {"name": "r²SCAN, with Bader's analysis of the density", "program": "our DFT code", "known_error": "In our tests on over 100 crystals, our DFT code's and VASP's mean charges of an element differed by 0.01 e in the median, and by about 0.3 e at most, in perchlorates, where our DFT code's match a calculation with all the electrons."}, "notes": ["Sites are numbered by element in the order of the structure's list, and are given only where an element's atoms differ by 0.05 e or more.", "A Bader charge is not an oxidation state: in a salt it's usually smaller, and in an alloy it also counts how the atoms share the space.", "Our own script averages the atoms' charges, and gives any maximum of the density on a bond between two like atoms of a non-metal or metalloid to those atoms.", "The remaining notes are on the crystal's structure and ground state.", "r²SCAN can choose the wrong magnetic order, or give one to a crystal that really has none."], "caution": "The crystal's structure or ground state is in some doubt; see the notes after the results.", "values": {"mean_charges_e": {"Y": 2.35, "Se": 2.24, "O": -1.14}, "charges_of_unlike_sites_e": {"Se1": 2.15, "Se2": 2.33, "O1": -1.21, "O2": -1.12, "O3": -1.12, "O4": -1.21, "O5": -1.09, "O6": -1.07}, "mean_basin_volumes_Å3": {"Y": 12.3, "Se": 14.0, "O": 15.1}}, "structure": {"cell": {"a": 6.953, "b": 10.788, "c": 8.789, "beta": 127.39}, "sites": [["Y", "4e", 0.2455, 0.0894, 0.4918], ["Se", "4e", 0.1807, 0.7101, 0.9183], ["Se", "4e", 0.2781, 0.0896, 0.0873], ["O", "4e", 0.0004, 0.0969, 0.5902], ["O", "4e", 0.0266, 0.7579, 0.1821], ["O", "4e", 0.1217, 0.0835, 0.1748], ["O", "4e", 0.3939, 0.6047, 0.9649], ["O", "4e", 0.4262, 0.2243, 0.1581], ["O", "4e", 0.4921, 0.519, 0.6904]], "relaxed_in": "r²SCAN", "starting_structure": "a guess, made by putting other elements into another crystal's structure, and relaxing or resizing it with learned potentials"}, "ground_state": {"method": "r²SCAN", "program": "our DFT code", "energy_above_hull_meV_per_atom": 86, "magnetic_order": "antiferromagnetic"}, "notes_on_the_results": {"notes": ["The remaining notes are on the crystal's structure and ground state.", "Where a spin is spread over several atoms, as here, the gap in r²SCAN was typically about half of HSE06's in our tests."]}, "run_times": {"this_property": ["Our DFT code, r²SCAN single point with Bader charges (36 atoms, 90 k-points, spin-polarised): 2.6 min on 16 vCPUs (AMD EPYC)."]}}